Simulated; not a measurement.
{"material": "F-43m BeSe(110) on R-3m KNdTe₂(0001)", "family": "junctions of semiconductors and insulators", "design": {"substrate": "KNdTe2", "film": "BeSe", "fit": 1}, "method": "One abrupt interface between two stoichiometric slabs in vacuum, at 0 K, with the film strained to the substrate. Indices are on the axes of each space group's standard setting. Each crystal was relaxed beforehand in r²SCAN+rVV10 in VASP. The learned potential PET-MAD ranked its faces and endings, and with D3 chose the arrangement, and but for magnetic metals and some other magnets set the film's thinning and inner displacements and each slab's far face, which DFT holds as they are. r²SCAN+rVV10 in our DFT code (PAW, 480 eV, dipole correction) relaxed up to 6 Å on each side of the interface, and the same atoms of each slab alone, for up to three pairs of endings. The values are those of the pair with the highest work of separation less the cost of its two cuts, which is the potential's less what the bare slabs gain in DFT. Band edges are those of the unstrained bulk crystals in HSE06, plus any spin–orbit shift from r²SCAN in VASP, lined up by the atoms' potentials in each slab's middle, and followed to the interface along any field there.", "check_against_measurements": {"summary": "The valence offsets were compared with published measurements on 103 pairs, whatever face was measured, and the conduction offsets on 40, many of them derived from measured gaps. They were 0.91 and 0.93 eV off (root mean square). Half of the valence offsets were within 0.38 eV, but 19 missed by over 1 eV, and the worst by 3.9 eV. Sorted afterwards, those with a face that is said to be made neutral by a partly filled plane, or with a warning of a field, did no better than predicting no change, and those with a gap of over 6 eV were about 1.2 eV off. The work and the dipole are unchecked. About a fifth of the library was added after this comparison: most of its magnets, ordered alloys and semimetals, every crystal of over 24 atoms, and those with Pr, Nd or a noble gas.", "properties": {"valence offset": {"bar": "missed, with a mean error in a change of 0.92 eV, against a bar of 0.35 and 1.76 for predicting no change", "least_change_taken_as_resolved": "0.95 eV"}, "conduction offset": {"bar": "missed, with a mean error in a change of 0.70 eV, against a bar of 0.35 and 1.42 for predicting no change", "least_change_taken_as_resolved": "0.95 eV"}}}, "known_limit": "Our DFT code often warns that a k-mesh, which is shifted off Γ, lacks the crystal's symmetry. For 107 bulk crystals with that warning, the HSE06 gaps were within 0.1 eV of VASP's. Its effect on the slabs is untested.", "warnings": ["The 4f electrons of Nd are held in the core, as for a trivalent atom, by pslibrary's PAW files with an added f projector that was set by agreement with VASP.", "In real KNdTe₂, 4f levels can lie inside this gap, which may then be narrower, and neither code has them.", "Nothing tests how far the two crystals would react in time, or whether this interface could be grown. Other faces, endings or oxygen contents can give very different values."], "caution": "Some of these results are doubtful; see the notes after them.", "substrate": {"formula": "KNdTe2", "space_group": "R-3m", "lattice_lengths_A": [4.596, 4.596, 24.346], "face": "(0001)", "cells_in_the_ending": 2, "outer_planes_before_relaxing": "K, Te₂ at 2.3 Å", "on_the_relaxed_bare_face": "each element's outermost atom lies at a depth of 0.0 Å for K, 1.9 Å for Te and 3.7 Å for Nd", "hse06_gap_eV": 1.59, "r2scan_rvv10_gap_without_spin_orbit_coupling_eV": 1.52, "spin_orbit_coupling_included": true, "bare_ionisation_energy_eV": 2.23, "bare_electron_affinity_eV": 0.64}, "film": {"formula": "BeSe", "space_group": "F-43m", "lattice_lengths_A": [5.156, 5.156, 5.156], "face": "(110)", "cells_in_the_ending": 1, "outer_planes_before_relaxing": "BeSe, BeSe at 1.8 Å", "on_the_relaxed_bare_face": "each element's outermost atom lies at a depth of 0.0 Å for Se and 0.6 Å for Be", "note": "The lattice lengths are the unstrained crystal's, and the bare levels the strained film's.", "hse06_gap_eV": 3.34, "r2scan_rvv10_gap_without_spin_orbit_coupling_eV": 3.06, "spin_orbit_coupling_included": true, "bare_ionisation_energy_eV": 6.33, "bare_electron_affinity_eV": 3.0}, "fit": "8 cells of BeSe(110) on 8 of KNdTe₂(0001), with [3-32] along [1-540], in 146.3 Å² and 256 atoms; the film is strained by +1.4% and −4.0% in the plane and +0.8% along its normal", "values": {"valence_offset_eV": -3.17, "conduction_offset_eV": -1.43, "work_of_separation_J_per_m2": 0.16, "shortest_distance_across_A": 3.29, "interface_dipole_eV": 0.93, "alignment": "staggered (type II), with the lower conduction edge in BeSe and the higher valence edge in KNdTe₂"}, "standard_errors": {}, "definitions": {"valence_offset_eV": "The film's valence edge less the substrate's.", "conduction_offset_eV": "The film's conduction edge less the substrate's.", "work_of_separation_J_per_m2": "The energy to part the interface into two relaxed slabs, with the film still strained.", "shortest_distance_across_A": "The shortest distance between an atom of the substrate and one of the film.", "interface_dipole_eV": "How far joining raises the film's levels against the substrate's, from where a common vacuum level puts them."}, "search": ["the learned potential PET-MAD, with D3's dispersion, relaxed 32 placings, and has a work of separation of 0.40 J/m² for this one", "KNdTe₂(0001) is made neutral by a partly filled outer plane, and ends, before relaxing and in 2 cells of its face, in K, Te₂ at 2.3 Å", "BeSe ends, before relaxing and in one cell of its face, in BeSe, BeSe at 1.8 Å", "the potential has no spin, and was given La in place of Nd"], "other_endings": [], "bonding": "shortest distance across 3.29 Å (Se–K, the film's atom first); contacts within 1.17 times their covalent radii and 0.7 Å of both atoms' shortest: Se–K 4.1 per nm² at 3.29–3.72 Å", "structure": {"cell_A": [[-11.489, 3.98, 0.0], [-2.298, -11.94, 0.0], [0.0, 0.0, 57.6]], "symbols": "K Te Te Nd Nd Te Te K K Te Te Nd Nd Te Te K K Te Te Nd Nd Te Te K K Te Te Nd Nd Te Te K K Te Te Nd Nd Te Te K K Te Te Nd Nd Te Te K K Te Te Nd Nd Te Te K K Te Te Nd Nd Te Te K K Te Te Nd Nd Te Te K K Te Te Nd Nd Te Te K K Te Te Nd Nd Te Te K K Te Te Nd Nd Te Te K Be Se Be Se Be Se Be Se Be Se Be Se Be Se Be Se Be Se Be Se Be Se Be Se Be Se Be Se Be Se Be Se Be Se Be Se Be Se Be Se Be Se Be Se Be Se Be Se Be Se Be Se Be Se Be Se Be Se Be Se Be Se Be Se Be Se Be Se Be Se Be Se Be Se Be Se Be Se Be Se Be Se Be Se Be Se Be Se Be Se Be Se Be Se Be Se Be Se Be Se Be Se Be Se Be Se Be Se Be Se Be Se Be Se Be Se Be Se Be Se Be Se Be Se Be Se Be Se Be Se Be Se Be Se Be Se Be Se Be Se Be Se Be Se Be Se Be Se Be Se Be Se Be Se Be Se Be Se Be Se", "substrate_atoms": 96, "positions_from_the_learned_potential_A": [[-9.21, -7.98, 7.11], [-9.21, 2.64, 9.06], [-6.87, -9.28, 9.03], [-6.88, -6.63, 10.86], [-6.91, 1.31, 10.87], [-9.19, -7.96, 12.68], [-4.6, -7.96, 12.68], [-6.89, -9.29, 14.97], [-9.19, 2.65, 14.97], [-6.89, 1.33, 17.25], [-6.89, -6.63, 17.25], [-4.6, -7.96, 19.02], [-9.19, -7.96, 19.02], [-6.89, -9.29, 20.8], [-9.19, 2.65, 20.8], [-6.89, -6.63, 23.08], [-6.89, 1.33, 23.08], [-9.19, -7.96, 25.37], [-9.19, 0.0, 25.37], [-9.23, 2.64, 27.23], [-6.88, -9.27, 27.18], [-6.85, -6.6, 28.96], [-6.93, 1.33, 28.96], [-9.05, -7.95, 31.04], [-4.62, -0.02, 7.11], [-6.92, -1.34, 9.06], [-2.28, -1.32, 9.03], [-4.58, -10.61, 10.86], [-4.62, -2.67, 10.87], [-4.6, -0.0, 12.68], [-0.0, -0.0, 12.68], [-2.3, -1.33, 14.97], [-6.89, -1.33, 14.97], [-4.6, -2.65, 17.25], [-4.6, -10.61, 17.25], [-2.3, -11.94, 19.02], [-4.6, 0.0, 19.02], [-2.3, -1.33, 20.8], [-6.89, -1.33, 20.8], [-4.6, -10.61, 23.08], [-4.6, -2.65, 23.08], [-4.6, 0.0, 25.37], [-6.89, -3.98, 25.37], [-6.92, -1.33, 27.2], [-2.28, -1.33, 27.2], [-4.59, -10.6, 28.93], [-4.62, -2.66, 28.96], [-4.61, 0.06, 30.95], [-11.51, -4.0, 7.11], [-2.32, -9.3, 9.06], [-9.17, -5.3, 9.03], [-9.17, -2.65, 10.86], [-11.51, -6.65, 10.87], [-11.49, -3.98, 12.68], [-6.89, -3.98, 12.68], [-9.19, -5.31, 14.97], [-2.3, -9.29, 14.97], [-11.49, -6.63, 17.25], [-9.19, -2.65, 17.25], [-6.89, -3.98, 19.02], [-11.49, -3.98, 19.02], [-9.19, -5.31, 20.8], [-2.3, -9.29, 20.8], [-9.19, -2.65, 23.08], [-11.49, -6.63, 23.08], [-11.49, -3.98, 25.37], [-13.79, -7.96, 25.37], [-2.3, -9.3, 27.22], [-9.17, -5.3, 27.2], [-9.17, -2.65, 28.96], [-11.48, -6.63, 29.01], [-11.41, -3.96, 31.14], [-2.32, -4.0, 7.11], [-4.62, -5.32, 9.06], [-11.47, -1.32, 9.03], [-11.47, 1.33, 10.86], [-2.32, -6.65, 10.87], [-2.3, -3.98, 12.68], [-9.19, -0.0, 12.68], [-11.49, -1.33, 14.97], [-4.6, -5.31, 14.97], [-2.3, -6.63, 17.25], [-11.49, 1.33, 17.25], [-9.19, 0.0, 19.02], [-2.3, -3.98, 19.02], [-11.49, -1.33, 20.8], [-4.6, -5.31, 20.8], [-11.49, 1.33, 23.08], [-2.3, -6.63, 23.08], [-2.3, -3.98, 25.37], [-4.6, -7.96, 25.37], [-4.6, -5.32, 27.2], [-11.47, -1.32, 27.21], [-11.52, 1.31, 28.97], [-2.29, -6.66, 28.98], [-2.47, -4.09, 31.11], [-6.99, -8.89, 49.93], [-7.57, -6.93, 50.49], [-6.7, -6.17, 48.59], [-5.91, 1.95, 48.52], [-7.25, -9.15, 46.68], [-7.62, -7.0, 46.71], [-6.69, -6.16, 44.87], [-5.91, 1.96, 44.87], [-7.26, -9.15, 43.04], [-7.63, -7.0, 43.04], [-6.69, -6.16, 41.2], [-5.91, 1.96, 41.2], [-7.26, -9.15, 39.36], [-7.63, -7.0, 39.36], [-6.68, -6.17, 37.55], [-5.9, 1.96, 37.5], [-7.27, -9.15, 35.65], [-7.63, -7.0, 35.67], [-6.41, -5.88, 34.28], [-5.89, 1.97, 33.73], [-8.42, -0.44, 49.93], [-9.01, 1.53, 50.49], [-8.13, 2.29, 48.59], [-9.64, -1.53, 48.52], [-8.69, -0.69, 46.68], [-9.06, 1.46, 46.71], [-8.12, 2.29, 44.87], [-9.64, -1.53, 44.87], [-8.7, -0.69, 43.04], [-9.07, 1.46, 43.04], [-8.12, 2.29, 41.2], [-9.64, -1.53, 41.2], [-8.7, -0.69, 39.36], [-9.07, 1.46, 39.36], [-8.12, 2.29, 37.56], [-9.65, -1.53, 37.52], [-8.74, -0.72, 35.65], [-9.09, 1.43, 35.72], [-7.9, 2.51, 34.33], [-9.6, -1.46, 33.7], [-2.1, 0.56, 49.93], [-4.99, -9.42, 50.49], [-4.11, -8.66, 48.59], [-3.32, -0.53, 48.52], [-2.37, 0.31, 46.68], [-5.04, -9.48, 46.71], [-4.1, -8.65, 44.87], [-3.32, -0.53, 44.87], [-2.38, 0.3, 43.04], [-5.05, -9.49, 43.04], [-4.1, -8.65, 41.2], [-3.32, -0.53, 41.2], [-2.38, 0.3, 39.36], [-5.05, -9.49, 39.36], [-4.1, -8.65, 37.56], [-3.32, -0.53, 37.52], [-2.38, 0.32, 35.69], [-5.05, -9.48, 35.69], [-3.86, -8.38, 34.28], [-3.29, -0.5, 33.8], [-5.84, -2.92, 49.93], [-6.42, -0.96, 50.49], [-5.55, -0.2, 48.59], [-7.06, -4.02, 48.52], [-6.1, -3.18, 46.68], [-6.47, -1.03, 46.71], [-5.54, -0.19, 44.87], [-7.06, -4.01, 44.87], [-6.11, -3.18, 43.04], [-6.48, -1.03, 43.04], [-5.54, -0.19, 41.2], [-7.06, -4.01, 41.2], [-6.11, -3.18, 39.36], [-6.48, -1.03, 39.36], [-5.54, -0.19, 37.57], [-7.06, -4.02, 37.51], [-6.14, -3.21, 35.64], [-6.52, -1.06, 35.74], [-5.29, 0.03, 34.4], [-6.99, -3.93, 33.69], [-9.57, -6.41, 49.93], [-10.16, -4.44, 50.49], [-9.28, -3.68, 48.59], [-10.79, -7.5, 48.52], [-9.84, -6.66, 46.68], [-10.21, -4.51, 46.71], [-9.27, -3.68, 44.87], [-10.79, -7.5, 44.87], [-9.85, -6.66, 43.04], [-10.22, -4.51, 43.04], [-9.27, -3.68, 41.2], [-10.79, -7.5, 41.2], [-9.85, -6.66, 39.36], [-10.22, -4.51, 39.36], [-9.27, -3.68, 37.56], [-10.78, -7.5, 37.51], [-9.84, -6.67, 35.67], [-10.21, -4.52, 35.69], [-8.97, -3.41, 34.32], [-10.77, -7.46, 33.76], [-11.01, 2.05, 49.93], [-0.1, 0.03, 50.49], [-13.01, -7.16, 48.59], [-0.74, -3.02, 48.52], [-11.27, 1.8, 46.68], [-0.15, -0.03, 46.71], [-13.0, -7.16, 44.87], [-0.74, -3.02, 44.87], [-11.28, 1.8, 43.04], [-0.16, -0.03, 43.04], [-13.0, -7.16, 41.2], [-0.74, -3.02, 41.2], [-11.28, 1.8, 39.36], [-0.16, -0.03, 39.36], [-13.0, -7.16, 37.57], [-0.74, -3.02, 37.52], [-11.3, 1.79, 35.67], [-0.17, -0.04, 35.72], [-12.78, -6.93, 34.3], [-0.69, -2.96, 33.75], [-3.25, -5.41, 49.93], [-3.84, -3.45, 50.49], [-2.96, -2.69, 48.59], [-4.47, -6.5, 48.52], [-3.52, -5.66, 46.68], [-3.89, -3.51, 46.71], [-2.95, -2.68, 44.87], [-4.47, -6.5, 44.87], [-3.53, -5.67, 43.04], [-3.9, -3.52, 43.04], [-2.95, -2.68, 41.2], [-4.47, -6.5, 41.2], [-3.53, -5.67, 39.36], [-3.9, -3.52, 39.36], [-2.95, -2.68, 37.57], [-4.47, -6.5, 37.51], [-3.55, -5.69, 35.64], [-3.92, -3.54, 35.73], [-2.67, -2.44, 34.41], [-4.41, -6.42, 33.69], [-12.16, -3.92, 49.93], [-1.25, -5.94, 50.49], [-11.87, -1.19, 48.59], [-1.89, -8.99, 48.52], [-12.42, -4.17, 46.68], [-1.3, -6.0, 46.71], [-11.86, -1.19, 44.87], [-1.89, -8.99, 44.87], [-12.43, -4.17, 43.04], [-1.31, -6.0, 43.04], [-11.86, -1.19, 41.2], [-1.89, -8.99, 41.2], [-12.43, -4.17, 39.36], [-1.31, -6.0, 39.36], [-11.86, -1.2, 37.56], [-1.88, -8.99, 37.51], [-12.44, -4.19, 35.65], [-1.32, -6.02, 35.7], [-11.57, -0.94, 34.35], [-1.85, -8.94, 33.72]], "relaxed_positions_A": [[-9.21, -7.98, 7.11], [-9.21, 2.64, 9.06], [-6.87, -9.28, 9.03], [-6.88, -6.63, 10.86], [-6.91, 1.31, 10.87], [-9.19, -7.96, 12.68], [-4.6, -7.96, 12.68], [-6.89, -9.29, 14.97], [-9.19, 2.65, 14.97], [-6.89, 1.33, 17.25], [-6.89, -6.63, 17.25], [-4.6, -7.96, 19.02], [-9.19, -7.96, 19.02], [-6.89, -9.29, 20.8], [-9.19, 2.65, 20.8], [-6.89, -6.63, 23.08], [-6.89, 1.33, 23.08], [-9.19, -7.96, 25.37], [-9.19, 0.0, 25.37], [-9.22, 2.64, 27.14], [-6.88, -9.27, 27.15], [-6.85, -6.61, 28.92], [-6.94, 1.31, 28.89], [-9.14, -7.97, 30.86], [-4.62, -0.02, 7.11], [-6.92, -1.34, 9.06], [-2.28, -1.32, 9.03], [-4.58, -10.61, 10.86], [-4.62, -2.67, 10.87], [-4.6, 0.0, 12.68], [0.0, 0.0, 12.68], [-2.3, -1.33, 14.97], [-6.89, -1.33, 14.97], [-4.6, -2.65, 17.25], [-4.6, -10.61, 17.25], [-2.3, -11.94, 19.02], [-4.6, 0.0, 19.02], [-2.3, -1.33, 20.8], [-6.89, -1.33, 20.8], [-4.6, -10.61, 23.08], [-4.6, -2.65, 23.08], [-4.6, 0.0, 25.37], [-6.89, -3.98, 25.37], [-6.92, -1.34, 27.13], [-2.28, -1.32, 27.17], [-4.56, -10.59, 28.91], [-4.63, -2.67, 28.91], [-4.61, 0.06, 30.8], [-11.51, -4.0, 7.11], [-2.32, -9.3, 9.06], [-9.17, -5.3, 9.03], [-9.17, -2.65, 10.86], [-11.51, -6.65, 10.87], [-11.49, -3.98, 12.68], [-6.89, -3.98, 12.68], [-9.19, -5.31, 14.97], [-2.3, -9.29, 14.97], [-11.49, -6.63, 17.25], [-9.19, -2.65, 17.25], [-6.89, -3.98, 19.02], [-11.49, -3.98, 19.02], [-9.19, -5.31, 20.8], [-2.3, -9.29, 20.8], [-9.19, -2.65, 23.08], [-11.49, -6.63, 23.08], [-11.49, -3.98, 25.37], [-13.79, -7.96, 25.37], [-2.3, -9.3, 27.14], [-9.17, -5.3, 27.16], [-9.17, -2.64, 28.93], [-11.51, -6.65, 28.92], [-11.47, -4.0, 30.92], [-2.32, -4.0, 7.11], [-4.62, -5.32, 9.06], [-11.47, -1.32, 9.03], [-11.47, 1.33, 10.86], [-2.32, -6.65, 10.87], [-2.3, -3.98, 12.68], [-9.19, 0.0, 12.68], [-11.49, -1.33, 14.97], [-4.6, -5.31, 14.97], [-2.3, -6.63, 17.25], [-11.49, 1.33, 17.25], [-9.19, 0.0, 19.02], [-2.3, -3.98, 19.02], [-11.49, -1.33, 20.8], [-4.6, -5.31, 20.8], [-11.49, 1.33, 23.08], [-2.3, -6.63, 23.08], [-2.3, -3.98, 25.37], [-4.6, -7.96, 25.37], [-4.6, -5.32, 27.14], [-11.47, -1.32, 27.17], [-11.48, 1.33, 28.94], [-2.32, -6.66, 28.92], [-2.36, -4.02, 30.89], [-6.99, -8.9, 49.93], [-7.57, -6.94, 50.49], [-6.7, -6.18, 48.59], [-5.91, 1.95, 48.51], [-7.25, -9.15, 46.68], [-7.62, -7.0, 46.7], [-6.69, -6.17, 44.87], [-5.91, 1.95, 44.87], [-7.26, -9.16, 43.03], [-7.63, -7.01, 43.03], [-6.69, -6.17, 41.19], [-5.91, 1.95, 41.19], [-7.26, -9.16, 39.36], [-7.63, -7.01, 39.36], [-6.68, -6.17, 37.53], [-5.9, 1.96, 37.5], [-7.27, -9.15, 35.62], [-7.62, -7.0, 35.67], [-6.41, -5.89, 34.24], [-5.88, 1.98, 33.72], [-8.42, -0.44, 49.93], [-9.01, 1.52, 50.49], [-8.13, 2.28, 48.59], [-9.64, -1.54, 48.51], [-8.69, -0.7, 46.68], [-9.06, 1.45, 46.7], [-8.12, 2.29, 44.87], [-9.64, -1.53, 44.87], [-8.7, -0.7, 43.03], [-9.07, 1.45, 43.03], [-8.12, 2.29, 41.19], [-9.64, -1.53, 41.19], [-8.7, -0.7, 39.36], [-9.07, 1.45, 39.36], [-8.12, 2.29, 37.54], [-9.64, -1.53, 37.51], [-8.74, -0.72, 35.61], [-9.09, 1.44, 35.71], [-7.89, 2.51, 34.28], [-9.6, -1.46, 33.69], [-2.11, 0.55, 49.93], [-4.99, -9.42, 50.49], [-4.11, -8.66, 48.59], [-3.32, -0.54, 48.51], [-2.37, 0.3, 46.68], [-5.04, -9.49, 46.7], [-4.1, -8.66, 44.87], [-3.32, -0.54, 44.87], [-2.38, 0.3, 43.03], [-5.05, -9.49, 43.03], [-4.1, -8.66, 41.19], [-3.32, -0.54, 41.19], [-2.38, 0.3, 39.36], [-5.05, -9.49, 39.36], [-4.1, -8.65, 37.54], [-3.32, -0.53, 37.51], [-2.39, 0.31, 35.64], [-5.04, -9.48, 35.68], [-3.86, -8.39, 34.23], [-3.29, -0.49, 33.77], [-5.84, -2.93, 49.93], [-6.42, -0.97, 50.49], [-5.55, -0.21, 48.59], [-7.06, -4.02, 48.51], [-6.11, -3.18, 46.68], [-6.48, -1.03, 46.7], [-5.54, -0.2, 44.87], [-7.06, -4.02, 44.87], [-6.11, -3.19, 43.03], [-6.48, -1.04, 43.03], [-5.54, -0.2, 41.19], [-7.06, -4.02, 41.19], [-6.11, -3.19, 39.36], [-6.48, -1.04, 39.36], [-5.54, -0.19, 37.55], [-7.05, -4.02, 37.51], [-6.14, -3.2, 35.62], [-6.51, -1.05, 35.73], [-5.29, 0.03, 34.34], [-6.99, -3.93, 33.69], [-9.57, -6.41, 49.93], [-10.16, -4.45, 50.49], [-9.28, -3.69, 48.59], [-10.79, -7.51, 48.51], [-9.84, -6.67, 46.68], [-10.21, -4.52, 46.7], [-9.27, -3.68, 44.87], [-10.79, -7.5, 44.87], [-9.85, -6.67, 43.03], [-10.22, -4.52, 43.03], [-9.27, -3.68, 41.19], [-10.79, -7.5, 41.19], [-9.85, -6.67, 39.36], [-10.22, -4.52, 39.36], [-9.27, -3.68, 37.54], [-10.78, -7.5, 37.51], [-9.85, -6.67, 35.63], [-10.21, -4.52, 35.69], [-8.99, -3.41, 34.29], [-10.76, -7.45, 33.74], [-11.01, 2.05, 49.93], [-0.1, 0.03, 50.49], [-13.02, -7.17, 48.59], [-0.74, -3.03, 48.51], [-11.28, 1.79, 46.68], [-0.16, -0.04, 46.7], [-13.01, -7.17, 44.87], [-0.74, -3.03, 44.87], [-11.28, 1.79, 43.03], [-0.17, -0.04, 43.03], [-13.01, -7.17, 41.19], [-0.74, -3.03, 41.19], [-11.28, 1.79, 39.36], [-0.17, -0.04, 39.36], [-13.0, -7.16, 37.54], [-0.74, -3.02, 37.51], [-11.31, 1.78, 35.63], [-0.17, -0.04, 35.7], [-12.78, -6.93, 34.25], [-0.7, -2.96, 33.72], [-3.25, -5.42, 49.93], [-3.84, -3.46, 50.49], [-2.96, -2.69, 48.59], [-4.47, -6.51, 48.51], [-3.52, -5.67, 46.68], [-3.89, -3.52, 46.7], [-2.95, -2.69, 44.87], [-4.47, -6.51, 44.87], [-3.53, -5.67, 43.03], [-3.9, -3.52, 43.03], [-2.95, -2.69, 41.19], [-4.47, -6.51, 41.19], [-3.53, -5.67, 39.36], [-3.9, -3.52, 39.36], [-2.95, -2.68, 37.55], [-4.47, -6.5, 37.51], [-3.55, -5.69, 35.61], [-3.92, -3.54, 35.72], [-2.69, -2.45, 34.35], [-4.4, -6.42, 33.68], [-12.16, -3.92, 49.93], [-1.25, -5.94, 50.49], [-11.87, -1.2, 48.59], [-1.89, -9.0, 48.51], [-12.42, -4.18, 46.68], [-1.3, -6.01, 46.7], [-11.86, -1.2, 44.87], [-1.89, -9.0, 44.87], [-12.43, -4.18, 43.03], [-1.31, -6.01, 43.03], [-11.86, -1.2, 41.19], [-1.89, -9.0, 41.19], [-12.43, -4.18, 39.36], [-1.31, -6.01, 39.36], [-11.86, -1.2, 37.54], [-1.88, -8.99, 37.51], [-12.44, -4.19, 35.62], [-1.32, -6.02, 35.7], [-11.58, -0.94, 34.31], [-1.84, -8.93, 33.72]], "largest_force_eV_per_A": 0.027}, "notes_on_the_results": {"warnings": ["KNdTe₂'s bare levels, and so the dipole, are those of its partly filled plane, and may be far from a real surface's. So may the line-up, where the crystals hardly bond."]}, "run_times": ["structure search with the learned potential PET-MAD and D3 (256 atoms): 621 s on 16 vCPUs (AMD EPYC).", "r²SCAN+rVV10 potentials and edges of a bulk crystal in our DFT code, 2 runs (2 to 4 atoms): 5 s each on 16 vCPUs (AMD EPYC, Intel Xeon).", "HSE06 band edges of a bulk crystal in our DFT code (4 atoms): 37 s on 16 vCPUs (AMD EPYC).", "HSE06 band edges of a bulk crystal in our DFT code (2 atoms): 9 s on 16 vCPUs (AMD EPYC).", "r²SCAN+rVV10 relaxation of a slab in our DFT code, 3 runs (96 to 256 atoms): 270 to 1,994 s each on 16 vCPUs (Intel Xeon).", "r²SCAN+rVV10 single point of a slab in our DFT code (256 atoms): 251 s on 60 vCPUs (Intel Xeon).", "r²SCAN+rVV10 single point of a slab in our DFT code, 2 runs (96 to 160 atoms): 64 to 85 s each on 16 vCPUs (AMD EPYC, Intel Xeon).", "r²SCAN+rVV10 relaxation of a slab in our DFT code, with no result as it stopped with an error: 831 s on 16 vCPUs (AMD EPYC).", "r²SCAN+rVV10 single point of a slab in our DFT code, with no result as it stopped with an error, 2 runs: 711 to 929 s each on 16 vCPUs (Intel Xeon)."]}